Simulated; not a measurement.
{"formula": "Sr2Cu2PuS5", "space_group": "C2/m", "property": "a calculation that gave no result", "of": {"calculation": "an absorption spectrum", "settings": {"gap": "HSE06", "wavelength": 589, "thickness": 500}}, "method": {"name": "an absorption spectrum, for the crystal as relaxed in r²SCAN", "program": "dft"}, "notes": ["The remaining notes are on the crystal's structure and ground state.", "A partly filled 5f shell has several states in r²SCAN, and a calculation can end in one that is up to 0.1 eV per atom above the lowest, with another gap and another ranking of the magnetic orders.", "The ground state's two gaps alone don't show whether spin–orbit coupling has inverted the bands.", "r²SCAN can choose the wrong magnetic order, or give one to a crystal that really has none."], "caution": "The crystal's structure or ground state is in some doubt; see the notes after the results.", "structure": {"cell": {"a": 13.027, "b": 3.99, "c": 9.303, "beta": 116.27}, "sites": [["Sr", "4i", 0.1717, 0, 0.7009], ["Cu", "4i", 0.4399, 0, 0.6987], ["Pu", "2a", 0, 0, 0], ["S", "2d", 0, 0.5, 0.5], ["S", "4i", 0.1554, 0, 0.3082], ["S", "4i", 0.3854, 0, 0.0698]], "relaxed_in": "r²SCAN", "starting_structure": "a guess, made by putting other elements into another crystal's structure, and relaxing or resizing it with learned potentials"}, "ground_state": {"method": "r²SCAN", "program": "dft", "energy_above_hull_meV_per_atom": 0, "magnetic_order": "ferromagnetic", "kind_of_order_is_decided_in_this_method": false}, "notes_on_the_results": {"notes": ["The electrons settled in another state when the spectrum was calculated.", "The remaining notes are on the crystal's structure and ground state.", "The ground state's moments on plutonium are the spins alone, without the orbital moments that spin–orbit coupling brings. The real moments on plutonium, and their order, may be quite different, or they may vanish.", "The magnetic order is undecided, since the lowest states are too close to rank with confidence.", "The magnetic order is in doubt, since the runs that ranked the orders may have filled the orbitals differently.", "In r²SCAN, a gap as narrow as this crystal's is often half the real one, or less."]}, "run_times": {"this_calculation": ["r²SCAN single point with independent-particle optics (10 atoms, 432 k-points, 1 k-point for the optics, 35 empty bands, spin-polarised): 3.5 min on 16 vCPUs (AMD EPYC)."]}}